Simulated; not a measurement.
{"what": "One Cl atom of 25 eV hits a rearranged form of bare β-Si₃N₄(0001), along the normal, as an ion from a plasma would", "aimed_at": "point 1 of an evenly scattered sequence", "series": "Other records change one of the energy, the projectile, the angle, the aim and the surface.", "method": "Born–Oppenheimer dynamics on r²SCAN forces from plane-wave PAW DFT in VASP, at a cutoff of 400 eV, with the PAW files Si_GW, N_GW_new, H_GW and Cl_h, the Γ point, Gaussian smearing of 0.08 eV and no dipole correction. Our script moved the atoms by velocity Verlet, with a varying time step. The slab was relaxed in r²SCAN, to forces of 0.02 eV/Å, and starts at rest, with no thermal or zero-point motion. The Cl arrives as a neutral atom with 25 eV far from the surface, and stands for an ion that has been neutralised on its way in. It starts spin-polarised, and the total spin is free to change. The atoms at the slab's back are on weak springs, with friction and a mass of at least 16 daltons, so that they take up the shock as a deep solid would. Atoms over 4.9 Å to the side of the first contact have a weaker friction, which takes up what would have spread sideways, unless the projectile has touched them or they're off their sites. Spin-polarised states are tried as atoms come loose. They're also tried every 70 steps while a bond is broken. If a trial's state is lower, and the atom or group that gains the moment is loose, that gets the difference back as motion, having been pulled back by too high a state. Otherwise the difference is lost. Whatever comes clear of the slab is taken out of the cell, and its energy is corrected for the rest of its way by calculating it and the slab apart. The run ends 60 fs after the last atom had 1 eV or was on its way out, or at a limit of time or steps. It goes on for up to 510 fs after the hardest collision while a halogen, or a projectile heavier than He, is driven in and most of the energy is potential, since it may then rebound. If a bond has changed, an atom other than H is over 2 Å from its place, or the slab has gained or lost an atom, it's then relaxed with its back held, which is a sudden quench.", "surface": "The slab was cut from the bulk crystal, with five atomic planes. Its lowest layers are held at the bulk's places, and their cut bonds are capped with H. Its top was annealed with the learned potential PET-MAD-S 1.6, and r²SCAN+rVV10 then chose among several forms. This is the cleaved face, whose threefold Si and twofold N atoms have states in the gap. The crystal's own narrow channels run straight through the slab, to its held back. All that, and any count in its name, describes the surface as it was first made. A further search with nothing added, on learned potentials and then in DFT, found a rearranged form, which is the start here. Its energy against the first, in eV a cell, is -1.51 in r²SCAN+rVV10, -1.93 in RPBE and -1.71 in rev-vdW-DF2. Back bonds broken: 3 Si–N. New ones: 9 Si–N. Pairs of tetrahedra that share an edge, which may be unusually reactive: 9, against 0 at first. A real surface needn't have this form. The cell is Si₄₅N₆₀H₁₈, over 150 Å², and 7.5 Å thick. Here only 60 atoms count as its back, and the rest are free.", "known_errors": "This is one trajectory, and no yield or mean. The first collision changes smoothly with the aim and the energy, but what leaves and what damage stays can change wholly with a shift of a few tenths of an Å, as a real surface's vibrations would bring. The surface is undamaged, where one under a plasma is soon disordered. The electrons stay in their ground state, so an ion's neutralisation energy and any heating of the electrons are left out. Along the part of its path that lies no more than 1 Å outside the slab, Lindhard and Scharff's formula puts the projectile's loss to them at 1.2 eV (5% of its energy), which is only a rough guide for so slow an atom, and ignores the slab's gap, which should lessen it. The usual cells' sizes and frictions were tested with the learned potential NEP89 and a ZBL repulsion, on 780 impacts of Ar at 25 to 75 eV on 13 surfaces, against cells of about 800 to 1,500 atoms, which for the amorphous ones were wider but no deeper. The projectile's fate was the same in 97%, and the energy that it kept differed by a mean 0.4% of the impact's. Where either cell lost an atom off its top, both lost as many in about 70%. The counts of broken bonds differed by 28% of their mean. This sort of impact hasn't been checked against measurements.", "depths": "Depths count down from the host's top, which is the highest atom of its own elements in the slab at rest, outside any loose molecule, and are negative above that. Bonds are judged by distance.", "first_atoms_near_the_line_of_flight_in_r²SCAN": [{"atom": "N", "depth_Å": 0.78, "off_the_line_by_Å": 1.78, "bonded_to": "3 Si", "its_shortest_bond_Å": 1.73, "Bader_charge_e": -2.25}, {"atom": "Si", "depth_Å": 1.86, "off_the_line_by_Å": 0.46, "bonded_to": "4 N", "its_shortest_bond_Å": 1.73, "Bader_charge_e": 3.04}, {"atom": "N", "depth_Å": 1.71, "off_the_line_by_Å": 1.51, "bonded_to": "3 Si", "its_shortest_bond_Å": 1.77, "Bader_charge_e": -2.27}, {"atom": "N", "depth_Å": 1.88, "off_the_line_by_Å": 1.54, "bonded_to": "3 Si", "its_shortest_bond_Å": 1.77, "Bader_charge_e": -2.28}], "outcome_in_r²SCAN": "The Cl stays, and once relaxed lies 1.4 Å above the host's top, bonded to 1 Si (2.12 Å). Nothing leaves within 638 fs. Once relaxed, the slab's remaining atoms are within 0.4 Å of their places, and no bond between them is broken or new.", "the_trajectory_in_r²SCAN": {"fs": 638, "steps": 275, "the_projectile's_greatest_depth_Å": 0.71, "its_closest_approaches_Å": {"N": 1.93, "Si": 1.48}, "greatest_kinetic_energy_of_one_of_the_slab's_atoms_eV": {"Si": {"in_the_trajectory": 9.02, "from_a_head-on_collision_of_two_free_atoms": 24.66}, "N": {"in_the_trajectory": 5.2, "from_a_head-on_collision_of_two_free_atoms": 20.3}}, "where_the_energy_is_at_the_end_eV": {"the_motion_of_all_that_left": 0.0, "the_motion_of_all_that_stayed": 1.21, "potential_energy": -0.03, "taken_up_by_friction": 23.73, "lost_by_the_total's_error": 0.08}, "some_steps": {"columns": ["fs", "the projectile's depth, Å", "its kinetic energy, eV", "its nearest atom, Å", "the slab's kinetic energy, eV", "the potential energy, eV"], "rows": [[0.8, -2.11, 25.37, "N 3.39", 0.0, -0.37], [6.1, -1.48, 25.62, "N 2.87", 0.01, -0.63], [11.4, -0.85, 25.7, "N 2.41", 0.05, -0.74], [16.8, -0.22, 23.94, "N 2.06", 0.21, 0.87], [22.8, 0.4, 13.56, "Si 1.56", 1.66, 9.82], [25.0, 0.56, 6.66, "Si 1.48", 4.74, 13.72], [40.2, 0.62, 1.95, "N 2.32", 10.46, 12.45], [57.7, 0.15, 2.76, "Si 2.59", 5.96, 14.24], [140.1, -1.82, 2.64, "Si 2.01", 6.6, 6.9], [293.2, -1.94, 0.38, "N 2.73", 3.43, 2.96], [461.6, -2.05, 0.49, "N 2.57", 1.63, 0.99], [632.8, -1.23, 0.33, "Si 2.26", 1.04, -0.15]]}}, "the_hardest_collision": {"about": "The step with the greatest force on the projectile, before anything had left. Its potential energy counts from the slab at rest and the projectile far away, and is a single point in each method on r²SCAN's structures.", "fs": 25.0, "depth_Å": 0.56, "nearest_atom": "Si", "distance_Å": 1.48, "r²SCAN_force_eV_per_Å": 51.3, "the_projectile's_kinetic_energy_eV": 6.66, "potential_energy_eV": {"r²SCAN": 13.72, "r²SCAN+rVV10": 13.53, "PBEsol": 12.87, "RPBE": 14.37}, "the_methods'_spread": "1.50 eV, which is 6% of the impact's energy"}, "afterwards": {"about": "The slab was relaxed in r²SCAN to forces of 0.07 eV/Å, which can leave a few tenths of an eV of strain. The lasting energy is that of this slab over the untouched slab's and the free projectile's. The other methods' are single points on r²SCAN's structures.", "lasting_energy_eV (negative is downhill)": {"r²SCAN": -1.7, "r²SCAN+rVV10": -1.81, "PBEsol": -1.88, "RPBE": -1.45}, "methods_on_its_sign": "they agree", "net_moment_before_and_after_μB": [0.0, 1.0], "the_projectile's_place": "8.57 -0.28 1.42"}, "starting_structure": {"about": "36 atoms at and beneath the first contact, relaxed in r²SCAN. All places are in Cartesian Å, with x and y from the aim, and z from the host's top. The line of flight crosses x = y = 0 at z = 1.99.", "cell": [[-6.579, 11.395, 0.0], [-13.158, 0.0, 0.0], [0.0, 0.0, 21.5]], "r²SCAN_gap_on_these_k-points_eV": 3.24, "atoms": ["N -2.62 2.99 0.00", "N 3.95 -0.81 0.00", "N 0.45 -3.38 -0.46", "N 0.45 4.22 -0.46", "N 2.87 1.80 -0.53", "N -3.71 -2.00 -0.53", "Si -1.06 3.11 -0.61", "Si 2.79 0.11 -0.66", "N 0.05 1.78 -0.78", "Si 1.53 2.92 -0.90", "N -1.05 -1.08 -1.71", "Si -0.14 0.44 -1.86", "N 1.54 -0.16 -1.88", "Si -2.77 -1.41 -1.93", "Si 3.81 2.39 -1.93", "Si -0.09 -2.56 -1.94", "N -3.85 -0.08 -1.99", "N 2.73 3.72 -1.99", "N -1.28 -3.78 -2.19", "N -1.28 3.81 -2.19", "N -0.73 1.16 -3.36", "Si 2.56 -2.91 -3.39", "Si -4.02 0.89 -3.39", "N 0.87 -2.59 -3.40", "N 3.31 1.48 -3.40", "N -3.27 -2.32 -3.40", "N 3.35 -1.38 -3.42", "N -3.23 2.42 -3.42", "Si 2.35 0.03 -3.44", "Si -1.55 2.71 -3.44", "Si -0.40 0.30 -4.86", "N 1.32 0.12 -4.86", "N -1.08 -1.29 -4.86", "Si -0.04 -2.67 -4.86", "Si -2.79 -1.50 -4.86", "N -3.49 0.09 -4.86"]}, "run_times": ["r²SCAN relaxation in VASP (123 atoms): 603 s on 32 vCPUs (Intel Xeon).", "single points of a free atom or molecule in VASP, in several spin states (r²SCAN) (1 atoms): 28 s on 16 vCPUs (AMD EPYC).", "a leg of a r²SCAN trajectory in VASP, 5 runs (124 atoms): 4,145 to 7,500 s each on 32 vCPUs (Intel Xeon).", "single points in VASP (r²SCAN, r²SCAN+rVV10, PBEsol, RPBE), 3 runs (123 to 124 atoms): 284 to 415 s each on 32 vCPUs (AMD EPYC, Intel Xeon).", "single points of a free atom or molecule in VASP, in several spin states (r²SCAN, r²SCAN+rVV10, PBEsol, RPBE) (1 atoms): 68 s on 16 vCPUs (AMD EPYC).", "r²SCAN relaxation in VASP, after an impact (124 atoms): 1,207 s on 32 vCPUs (AMD EPYC).", "r²SCAN single point in VASP, with Bader's charges by critic2 (123 atoms): 191 s on 32 vCPUs (Intel Xeon)."]}